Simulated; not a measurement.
{"formula": "Ca2Ni4Ga3Si", "space_group": "P-4m2", "property": "orbital make-up of the electronic states", "method": {"name": "r²SCAN, with Löwdin's projections of the states", "program": "our DFT code", "known_error": "In our tests on 61 crystals, our DFT code and VASP agreed within 0.05 eV on a centre and 1 point on a share nine times in ten, but another choice of orbitals often changes a share by 10 to 60% of itself, and typically moves a centre by 0.1 eV, or by 0.3 for an early metal's d and 0.7 for a metal's p."}, "notes": ["Our DFT code projects the states on free atoms' orbitals, made orthogonal by Löwdin's method, and our own script averages over energy, so counts and shares are approximate.", "A shell's centre is the mean energy of the middle 80% of its filled states, over all its element's atoms, and its marks are the means around their 10% and 90% points. Its count includes its share of the bonds, so a formally empty shell has one too.", "Energies are from the Fermi level, and states are counted down to −12 eV, or −17 for Ga 4s, Ga 4p and Si 3p. A shell may have gaps between its marks, so its centre is a mean and needn't be a level. Weight in a distant band can pull a mark far out, and the centre too.", "Densities of states are of both spins, and are converged to about 5%, except beside narrow peaks and in dips. Those at the Fermi level are averaged over about 0.1 eV, so beside a steep edge they take in its tail.", "The rest of the states lies in shells that aren't named, such as most elements' outer s, or in no orbital, as between the atoms. Most metals' empty p shells aren't projected on, so their neighbours' counts and shares take in part of that weight.", "The empty d shell of Ca is projected on for the shares, and not for the counts.", "The d shell of Ca is wide enough to take in part of the neighbours' states, so its weight at the Fermi level can be too high."], "caution": "The crystal's structure or ground state is in some doubt; see the notes after the results.", "values": {"filled_shells": {"Ni 3d": {"electrons_per_atom": 8.9, "centre_eV": -2.01, "lower_mark_eV": -3.2, "upper_mark_eV": -1.1}, "Ga 4s": {"electrons_per_atom": 1.4, "centre_eV": -6.7, "lower_mark_eV": -8.8, "upper_mark_eV": -2.6}, "Ga 4p": {"electrons_per_atom": 2.6, "centre_eV": -2.85, "lower_mark_eV": -6.2, "upper_mark_eV": -0.6}, "Si 3p": {"electrons_per_atom": 3.1, "centre_eV": -3.38, "lower_mark_eV": -6.9, "upper_mark_eV": -0.5}}, "states_at_the_fermi_level_per_eV_per_atom": 0.54, "mean_states_per_eV_per_atom_in_ranges_from_the_fermi_level": {"−1.5 to 0 eV": 0.69, "−0.3 to 0 eV": 0.53, "0 to 0.3 eV": 0.57, "0 to 1.5 eV": 0.44}, "shares_at_the_fermi_level_percent": {"Ni 3d": 37, "Ga 4p": 28, "Ca 3d": 15, "Si 3p": 9, "Ga 4s": 3, "the rest": 8}, "states_at_the_fermi_level_per_eV_per_atom_of_its_element": {"Ca 3d": 0.42, "Ni 3d": 0.5, "Ga 4s": 0.058, "Ga 4p": 0.5, "Si 3p": 0.47}}, "structure": {"cell": {"a": 4.065, "c": 9.709}, "sites": [["Ca", "2g", 0, 0.5, 0.2508], ["Ni", "1a", 0, 0, 0], ["Ni", "1b", 0.5, 0.5, 0], ["Ni", "2g", 0, 0.5, 0.6231], ["Ga", "1c", 0.5, 0.5, 0.5], ["Ga", "2g", 0, 0.5, 0.8721], ["Si", "1d", 0, 0, 0.5]], "relaxed_in": "r²SCAN", "starting_structure": "a guess, made by putting other elements into a known structure and scaling its cell"}, "ground_state": {"method": "r²SCAN", "program": "our DFT code", "energy_above_hull_meV_per_atom": 69, "magnetic_order": "ferromagnetic", "kind_of_order_is_decided_in_this_method": false}, "notes_on_the_results": {"notes": ["Within 1.5 eV of the Fermi level the density of states, per eV and atom and averaged over about 0.1 eV, is highest (1.98) at the lower end of that range. Within 1.5 eV of the Fermi level it is lowest (0.33) at the upper end of that range.", "The remaining notes are on the crystal's structure and ground state.", "The magnetic order is undecided, since the lowest states are too close to rank with confidence. DFT often gives a metal weak moments that the real one lacks, so this one's may not be real."]}, "run_times": {"this_property": ["Our DFT code, r²SCAN single point with density of states, 4 runs (10 atoms, 1,792-point k-mesh for the density of states, spin-polarised): from 40 s (324 k-points) to 93 s (1,014 k-points) on 16 vCPUs (AMD EPYC), summing to 5.0 min.", "Of these, the runs added for the analysis of the shells (methods run: r²SCAN) used 35 vCPU-minutes.", "Of these, the runs added for the analysis of the Fermi level (methods run: r²SCAN) used 45 vCPU-minutes.", "A calculation may also rest on runs that weren't added for it."]}}